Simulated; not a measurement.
{"series": "Local modes of Al_Si–C_i(-1) across hosts", "what_changes": "the host", "about": "These values are gathered from the members' own records, and the series may have further members that aren't given here. A pair of members is compared in the methods that have both. The methods disagree on it if two put it in opposite orders, each by more than any stated margin, and it's otherwise too close to tell if one is within that margin. Signs are counted likewise. A percentage is null where the mean size is within the margin. Agreement between methods doesn't show that they're right.", "quantities": [{"quantity": "the harmonic wavenumber of the highest local vibrational mode of the defect's light atoms and their neighbours, in cm⁻¹", "methods_and_checks": ["Plane-wave PAW DFT in VASP, by finite displacements, in cells of 64 to 224 sites. Each method relaxes the defect itself, on one fixed lattice. A mode counts as local only outside the host's phonon bands, so a defect with none may still vibrate faster than one whose mode lies in a gap between them. Another method's value is for the mode that is highest in r²SCAN, though it may not be that method's own highest. It's r²SCAN's value times their ratio, which may be from a smaller cell or fewer k-points. A small v is a vacancy. For modes of heavier atoms, r²SCAN passed a check against 45 measured lines in semiconductors, with none in an oxide. It found no mode for one. Its harmonic values of the rest were 2.0% off on average and 9% at worst, and its changes between defects in one host were 8% off, with the right sign in 269 of the 270 that were over 3%. HSE06 was about 2% off, and PBEsol and RPBE 3 to 4% too low."], "members": [{"member": "4H-SiC", "note": "In r²SCAN it lies 64% above the host's phonon bands. The light atom with the largest share is C (49%), which is nearest to C at 1.35 Å and Si at 1.78 Å.", "r²SCAN": 1573.0, "HSE06": 1606.0, "PBEsol": 1527.0, "RPBE": 1527.0}, {"member": "silicon", "note": "In r²SCAN it lies 111% above the host's phonon bands. The light atom with the largest share is C (84%), which is nearest to Si at 1.76 Å and Si at 1.78 Å.", "r²SCAN": 1097.0, "HSE06": 1110.0, "PBEsol": 1070.0, "RPBE": 1074.0}], "agreement": {"margin": 10.0, "all methods": {"on_each_member's_sign": {"agree": 2, "disagree": 0}, "on_each_pair's_order": {"agree": 1, "disagree": 0}}, "HSE06 against r²SCAN": {"on_each_member's_sign": {"agree": 2, "disagree": 0}, "on_each_pair's_order": {"agree": 1, "disagree": 0}, "mean_difference": 23.0, "mean_absolute_difference_as_percent_of_the_mean_size": 1.7, "mean_absolute_difference_in_changes_between_members_as_percent_of_their_mean_size": 4.2}, "PBEsol against r²SCAN": {"on_each_member's_sign": {"agree": 2, "disagree": 0}, "on_each_pair's_order": {"agree": 1, "disagree": 0}, "mean_difference": -36.5, "mean_absolute_difference_as_percent_of_the_mean_size": 2.7, "mean_absolute_difference_in_changes_between_members_as_percent_of_their_mean_size": 4.0}, "RPBE against r²SCAN": {"on_each_member's_sign": {"agree": 2, "disagree": 0}, "on_each_pair's_order": {"agree": 1, "disagree": 0}, "mean_difference": -34.5, "mean_absolute_difference_as_percent_of_the_mean_size": 2.6, "mean_absolute_difference_in_changes_between_members_as_percent_of_their_mean_size": 4.8}}}]}